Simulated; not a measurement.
{"formula": "KV2AsO8", "space_group": "C2/m", "property": "orbital make-up of the electronic states", "method": {"name": "r²SCAN, with Löwdin's projections of the states", "program": "our DFT code", "known_error": "In our tests on 61 crystals, our DFT code and VASP agreed within 0.05 eV on a centre and 1 point on a share nine times in ten, but another choice of orbitals often changes a share by 10 to 60% of itself, and typically moves a centre by 0.1 eV, or by 0.3 for an early metal's d and 0.7 for a metal's p."}, "notes": ["Our DFT code projects the states on free atoms' orbitals, made orthogonal by Löwdin's method, and our own script averages over energy, so counts and shares are approximate.", "A shell's centre is the mean energy of the middle 80% of its filled states, over all its element's atoms, and its marks are the means around their 10% and 90% points. Its count includes its share of the bonds, so a formally empty shell has one too.", "What a shell has below the lowest energy that is counted, as in the 2s bands of N, O and F, is left out, so its count can be short.", "Energies are from the valence-band top, and states are counted down to −12 eV, or −17 for K 3p and As 4s. A shell may have gaps between its marks, so its centre is a mean and needn't be a level. Weight in a distant band can pull a mark far out, and the centre too.", "The shares of the highest filled and the lowest empty state are means over any states that are degenerate with them. Those within 0.3 eV can differ, since a flatter band nearby can outweigh that state.", "The rest of the states lies in shells that aren't named, such as most elements' outer s, or in no orbital, as between the atoms. Most metals' empty p shells aren't projected on, so their neighbours' counts and shares take in part of that weight.", "The remaining notes are on the crystal's structure and ground state.", "In a chromate or an alkali metal's vanadate, the gap in r²SCAN can be too wide, as four were by 15 to 23% in our tests."], "values": {"filled_shells": {"K 3p": {"electrons_per_atom": 6.0, "centre_eV": -10.73, "lower_mark_eV": -10.8, "upper_mark_eV": -10.7}, "V 3d": {"electrons_per_atom": 3.0, "centre_eV": -3.06, "lower_mark_eV": -5.3, "upper_mark_eV": -1.7}, "As 4s": {"electrons_per_atom": 0.6, "centre_eV": -9.38, "lower_mark_eV": -9.5, "upper_mark_eV": -8.9}, "As 4p": {"electrons_per_atom": 1.1, "centre_eV": -5.8, "lower_mark_eV": -6.0, "upper_mark_eV": -4.7}, "O 2p": {"electrons_per_atom": 4.8, "centre_eV": -2.3, "lower_mark_eV": -5.2, "upper_mark_eV": -0.6}}, "shares_within_0.3_eV_of_the_valence_band_top_percent": {"O 2p": 98, "V 3d": 1, "the rest": 1}, "shares_within_0.3_eV_of_the_conduction_band_bottom_percent": {"V 3d": 60, "O 2p": 21, "As 4s": 10, "As 4p": 1, "the rest": 8}, "shares_of_the_highest_filled_state_percent": {"O 2p": 99, "the rest": 1}, "shares_of_the_lowest_empty_state_percent": {"V 3d": 61, "O 2p": 20, "As 4s": 10, "the rest": 9}}, "structure": {"cell": {"a": 8.491, "b": 5.437, "c": 7.625, "beta": 94.13}, "sites": [["K", "2a", 0, 0, 0], ["V", "4i", 0.371, 0, 0.6949], ["As", "2c", 0, 0, 0.5], ["O", "4i", 0.2139, 0, 0.5402], ["O", "4i", 0.3178, 0, 0.893], ["O", "8j", 0.0145, 0.232, 0.3301]], "relaxed_in": "r²SCAN", "starting_structure": "a guess, made by putting other elements into another crystal's structure, and relaxing or resizing it with learned potentials"}, "ground_state": {"method": "r²SCAN", "program": "our DFT code", "energy_above_hull_meV_per_atom": 3, "magnetic_order": "none"}, "notes_on_the_results": {"notes": ["The highest energy at which K 3p holds most of the states is −10.64 eV, and the next band begins 1.10 eV above that."]}, "run_times": {"this_property": ["Our DFT code, r²SCAN single point with density of states (12 atoms, 144 k-points, 1,152-point k-mesh for the density of states): 31 s on 16 vCPUs (Intel Xeon)."]}}